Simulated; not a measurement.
{"property": "energy of slip along a plane", "host": "Si", "host_structure": "diamond-cubic", "slip": "slip by 1/2[1 1 0] on (0 0 1)", "series": ["The slip by 1/2[1 1 0] on (0 0 1) in diamond-cubic crystals", "Slip in diamond-cubic Si"], "definition": "It's the generalised stacking-fault energy: the excess over the perfect crystal, for each unit of area, as the crystal above a plane slips on that below. Its highest value is the unstable fault energy, and isn't a dislocation's Peierls barrier. On the straight path the atoms and the cell relax only along the normal. Its second half mirrors its first. No atom relaxes along the vector, and the plane keeps its smallest cell, so a lower route may exist. Where the plane has unlike gaps between its layers of atoms, the curve is for one of them, which the structure shows.", "method": "r²SCAN, with plane waves and PAW, in a leaning periodic cell of 16 atoms with no vacuum, and one slip plane in its 22 Å. The learned potential PET-MAD mapped 143 shifts, up to 1.4 Å to either side of the straight path. It found no route over 4% lower, and r²SCAN's top fell by under 2% when it was shaken and freed sideways. The plane waves faded out smoothly about a cutoff of 300 eV, with Gaussian smearing of 0.05 eV, and energies are taken to zero width. It was relaxed on 7×7×1 (generalised) k-points, and its energy is on 12×12×1. The DFT code's search for lower electronic states ran on each final structure, and included magnetic ones. HSE06, PBEsol and LDA repeated the highest points as single points on r²SCAN's structures, at 300, 300 and 300 eV. The structures were scaled by 0.998 for PBEsol and 0.992 for LDA, which brings the pure host to that functional's own volume. HSE06 took the coarser mesh, and its energies add r²SCAN's change from that to the finer one. There is no spin–orbit coupling, and no vibration or temperature. Neighbours are listed out to 2.88 Å, or to 1.22 times the nearest one's distance if that is more.", "known_errors": "The energy of slip hasn't been checked against measurements. Cells half as long again moved six curves' tops by 0.3% on average. A search on a wider grid, with about four times the points, found no lower unbroken path for any of 20 curves drawn at random.", "geometry_r2SCAN": {"vector_in_the_printed_cells_ang": [0.0, 3.85, 0.0], "its_length_ang": 3.85, "gap_between_the_atomic_planes_ang": 1.361}, "straight_path": {"highest_energy_mJ_per_m2": {"r2SCAN": 3029, "HSE06": 3138, "PBEsol": 2453, "LDA": 2508}, "agreement": "The methods agree on the sign. They span 685, or 25% of their mean size.", "its_share_of_the_vector": 0.5, "steepest_slope_r2SCAN_GPa": 26.17, "curve_r2SCAN": {"share_of_the_vector": [0.071, 0.143, 0.214, 0.286, 0.357, 0.429, 0.5], "energy_mJ_per_m2": [90.8, 367, 835, 1485, 2194, 2788, 3029], "restoring_stress_GPa": [6.63, 13.5, 20.5, 25.77, 24.77, 15.22, 0.09], "expansion_along_the_normal_ang": [-0.01, -0.02, -0.04, -0.06, -0.1, 0.08, 0.21], "gap_on_the_mesh_eV": [0.82, 0.7, 0.36, 0.0, 0.0, 0.0, 0.0], "shortest_distance_across_the_plane_ang": ["Si–Si 2.36", "Si–Si 2.39", "Si–Si 2.43", "Si–Si 2.49", "Si–Si 2.57", "Si–Si 2.78", "Si–Si 3.01"]}, "at_the_highest_point_r2SCAN": {"on_the_coarser_mesh_mJ_per_m2": 3033, "nearest_inequivalent_atoms": [{"element": "Si", "height_ang": -4.86, "neighbours_ang": "4 Si at 2.358", "bader_charge_e": 0.0}, {"element": "Si", "height_ang": -3.5, "neighbours_ang": "2 Si at 2.357, 2 Si at 2.373", "bader_charge_e": -0.02}, {"element": "Si", "height_ang": -2.12, "neighbours_ang": "2 Si at 2.373, 2 Si at 2.427", "bader_charge_e": 0.06}, {"element": "Si", "height_ang": -0.64, "neighbours_ang": "2 Si at 2.427", "bader_charge_e": -0.03}], "cell_ang": [[3.85, 0.0, 0.0], [0.0, 3.85, 0.0], [0.0, -1.925, 21.986]], "atoms_ang": ["Si 1.925 1.925 0.576", "Si 1.925 0.000 1.939", "Si 0.000 0.000 3.300", "Si 0.000 1.925 4.663", "Si 1.925 1.925 6.027", "Si 1.925 0.000 7.387", "Si 0.000 0.000 8.774", "Si 0.000 1.925 10.252", "Si 1.925 0.000 11.526", "Si 1.925 1.925 13.004", "Si 0.000 1.925 14.391", "Si 0.000 0.000 15.752", "Si 1.925 0.000 17.115", "Si 1.925 1.925 18.478", "Si 0.000 1.925 19.839", "Si 0.000 0.000 21.202"]}}, "perfect_crystal_r2SCAN": {"space_group": "Fd-3m (227)", "unstrained_cell_to_which_the_indices_refer": {"a_ang": 5.444, "b_ang": 5.444, "c_ang": 5.444, "alpha": 90.0, "beta": 90.0, "gamma": 90.0}, "bulk_modulus_at_fixed_shape_and_sites_GPa": 97, "unstrained_gap_eV": 0.77, "atoms": [{"element": "Si", "neighbours_ang": "4 Si at 2.358", "bader_charge_e": 0.0}]}, "run_times": ["r²SCAN relaxation of the perfect crystal, in the DFT code (2 atoms): 6 s on 8 vCPUs (AMD EPYC).", "a search of paths of slip on the learned potential PET-MAD (10 atoms): 19 s on 16 vCPUs (Intel Xeon).", "r²SCAN single points of the perfect crystal, in the DFT code (16 atoms): 10 s on 8 vCPUs (AMD EPYC).", "r²SCAN relaxations and single points along a slip, in the DFT code, 2 runs (16 atoms): 28 to 83 s each on 16 vCPUs (AMD EPYC).", "HSE06 single points on r²SCAN's structures, in the DFT code (16 atoms): 15 s on one H200.", "PBEsol search for the perfect crystal's volume, in the DFT code (2 atoms): 4 s on 8 vCPUs (AMD EPYC).", "PBEsol single points on r²SCAN's structures, in the DFT code (16 atoms): 14 s on 16 vCPUs (AMD EPYC).", "LDA search for the perfect crystal's volume, in the DFT code (2 atoms): 4 s on 8 vCPUs (AMD EPYC).", "LDA single points on r²SCAN's structures, in the DFT code (16 atoms): 11 s on 16 vCPUs (AMD EPYC)."]}